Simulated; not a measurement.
{"material": "amorphous Al₇₀Ta₂₄Si₆ oxide", "family": "silicate, aluminate and oxynitride glasses", "design": {"Al": 70, "Mg": 0, "Sr": 0, "La": 0, "Y": 0, "Sc": 0, "Ta": 24, "Ti": 0, "nitrogen": 0}, "nominal_atomic_percent": {"Al": 25.27, "Ta": 8.66, "Si": 2.17, "O": 63.9}, "method": "One small cell of this glass, which a learned potential quenched from the melt. r²SCAN in the DFT code relaxed the atoms without spin, in a cell whose volume the potential had set, and HSE06 was run on the result. A gap lies between a cell's highest filled and lowest empty levels at Γ, so tail and defect states count. The formation energy is from the elements' crystals and O₂ and N₂ molecules, with no correction. The quench is many orders of magnitude faster than any real melt's, and the glass has no hydrogen or pores, so a deposited film may be denser or lighter. This composition may crystallise or unmix when it is really melted.", "check_against_measurements": "None of these values has been checked against measurements.", "atoms_in_the_cell": {"Al": 21, "O": 51, "Si": 1, "Ta": 7}, "shows_crystalline_order": false, "formation_energy_ev_per_atom": -3.07, "r2scan_gap_ev": 4.341, "hse06_gap_ev": 5.514, "relaxation": {"converged": true, "steps": 6, "energy_change_ev": -0.125, "largest_force_left_ev_per_angstrom": 0.048}, "structure_from_the_learned_potential": {"cubic_cell_side_angstrom": 10.013, "positions_angstrom": {"Al": [[1.539, 2.176, 5.029], [2.722, 3.842, 2.536], [5.562, 3.143, 2.703], [1.346, 4.351, 6.94], [5.93, 2.209, 5.54], [4.004, 0.234, 5.729], [2.562, 8.169, 7.969], [3.529, 0.892, 3.046], [8.951, 2.45, 7.211], [5.388, 0.033, 8.088], [2.028, 8.863, 0.556], [1.531, 1.118, 7.981], [1.327, 6.859, 2.745], [0.261, 7.111, 5.811], [6.832, 9.685, 2.168], [1.541, 3.52, 9.534], [4.038, 4.542, 5.186], [3.679, 1.28, 0.41], [9.737, 4.342, 2.095], [1.369, 9.237, 4.891], [9.203, 8.487, 0.774]], "O": [[3.627, 6.654, 7.576], [7.565, 8.263, 1.338], [0.379, 0.607, 4.451], [6.016, 6.732, 2.929], [4.301, 2.158, 1.851], [2.198, 2.308, 3.354], [3.049, 7.163, 2.632], [2.651, 7.427, 9.68], [5.153, 9.374, 2.644], [9.89, 2.77, 5.468], [5.436, 3.897, 6.057], [0.119, 3.458, 0.584], [7.041, 1.253, 1.349], [6.969, 9.345, 8.034], [0.692, 2.911, 7.865], [9.325, 8.1, 9.079], [4.894, 0.457, 9.616], [2.029, 4.884, 8.511], [4.12, 6.353, 5.146], [2.98, 9.528, 4.245], [0.736, 7.951, 1.455], [2.493, 3.763, 5.703], [7.954, 3.978, 7.223], [4.906, 4.486, 8.664], [9.804, 0.652, 7.452], [9.556, 0.245, 0.774], [7.704, 1.627, 6.022], [4.22, 4.199, 3.443], [4.559, 1.436, 4.471], [1.852, 9.575, 8.887], [1.476, 8.296, 6.496], [8.694, 5.71, 1.85], [5.028, 6.451, 0.494], [5.086, 8.524, 5.281], [7.875, 0.082, 3.555], [6.388, 4.246, 1.62], [8.314, 2.109, 8.958], [2.318, 1.016, 6.304], [9.068, 2.759, 2.659], [4.103, 8.938, 7.309], [8.8, 7.993, 6.174], [5.193, 1.141, 6.779], [6.76, 2.637, 3.937], [2.827, 4.364, 0.777], [2.789, 0.129, 1.489], [0.741, 7.662, 4.192], [0.348, 5.55, 6.333], [1.24, 5.029, 2.764], [2.452, 2.012, 9.359], [7.258, 5.701, 9.345], [6.12, 6.642, 6.903]], "Si": [[4.695, 7.324, 6.446]], "Ta": [[8.603, 1.636, 4.274], [6.868, 5.998, 1.25], [8.684, 1.866, 0.71], [6.514, 4.973, 7.74], [8.729, 9.088, 7.646], [3.636, 5.678, 9.503], [4.586, 7.751, 3.506]]}}, "structure_relaxed_by_dft": {"cubic_cell_side_angstrom": 10.013, "positions_angstrom": {"Al": [[1.522, 2.175, 5.039], [2.727, 3.855, 2.534], [5.56, 3.141, 2.712], [1.331, 4.341, 6.936], [5.921, 2.225, 5.55], [3.988, 0.264, 5.733], [2.567, 8.174, 7.966], [3.485, 0.923, 3.062], [8.941, 2.459, 7.217], [5.381, 0.045, 8.09], [2.056, 8.86, 0.541], [1.518, 1.128, 7.986], [1.336, 6.866, 2.746], [0.261, 7.101, 5.818], [6.878, 9.665, 2.197], [1.55, 3.523, 9.537], [4.029, 4.54, 5.2], [3.682, 1.272, 0.406], [9.75, 4.32, 2.093], [1.351, 9.244, 4.891], [9.212, 8.487, 0.751]], "O": [[3.643, 6.659, 7.584], [7.591, 8.238, 1.353], [0.377, 0.629, 4.475], [6.011, 6.691, 2.93], [4.301, 2.154, 1.852], [2.181, 2.325, 3.348], [3.055, 7.18, 2.628], [2.664, 7.428, 9.664], [5.197, 9.337, 2.651], [9.882, 2.777, 5.481], [5.447, 3.927, 6.074], [0.131, 3.424, 0.595], [7.061, 1.223, 1.351], [6.955, 9.354, 8.021], [0.673, 2.904, 7.888], [9.334, 8.082, 9.059], [4.871, 0.396, 9.633], [2.036, 4.86, 8.491], [4.109, 6.361, 5.154], [2.973, 9.548, 4.263], [0.746, 7.963, 1.442], [2.482, 3.767, 5.698], [7.96, 4.006, 7.236], [4.915, 4.489, 8.661], [9.79, 0.638, 7.461], [9.573, 0.25, 0.714], [7.68, 1.654, 6.021], [4.22, 4.2, 3.455], [4.54, 1.461, 4.477], [1.871, 9.583, 8.879], [1.485, 8.279, 6.49], [8.705, 5.685, 1.831], [5.004, 6.399, 0.512], [5.124, 8.519, 5.256], [7.925, 0.087, 3.568], [6.408, 4.24, 1.627], [8.276, 2.096, 8.954], [2.313, 1.032, 6.322], [9.044, 2.767, 2.676], [4.109, 8.931, 7.277], [8.819, 8.015, 6.17], [5.167, 1.164, 6.794], [6.748, 2.638, 3.947], [2.819, 4.353, 0.773], [2.782, 0.135, 1.497], [0.728, 7.658, 4.189], [0.331, 5.532, 6.314], [1.24, 5.032, 2.766], [2.456, 2.014, 9.363], [7.217, 5.713, 9.356], [6.137, 6.657, 6.871]], "Si": [[4.701, 7.344, 6.432]], "Ta": [[8.593, 1.669, 4.283], [6.886, 5.982, 1.239], [8.679, 1.854, 0.694], [6.501, 4.99, 7.71], [8.712, 9.085, 7.65], [3.648, 5.681, 9.488], [4.617, 7.733, 3.503]]}}, "run_times": ["a learned potential's quench at 7 K/ps in LAMMPS, 4 melts to a run, 4 runs (399 to 402 atoms): 3,178 to 3,744 s each on 4 vCPUs (AMD EPYC).", "a learned potential's quench of 6 small cells in LAMMPS (83 atoms): 284 s on 4 vCPUs (AMD EPYC).", "r²SCAN relaxation, 6 runs (78 to 83 atoms): 42 to 73 s each on 16 vCPUs (Intel Xeon).", "r²SCAN single point, 6 runs (78 to 83 atoms): 8 to 18 s each on 16 vCPUs (Intel Xeon).", "HSE06 single point, 6 runs (78 to 83 atoms): 12 to 40 s each on 16 vCPUs (AMD EPYC, Intel Xeon)."]}